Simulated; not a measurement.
{"material": "amorphous Ge₂₅Sb₂₃S₅₂", "family": "chalcogenide glasses", "design": {"Ge": 25, "As": 0, "Sb": 23, "Si": 0, "Ga": 0, "chalcogens": {"S": 100}}, "nominal_atomic_percent": {"Ge": 25, "Sb": 23, "S": 52.0}, "method": "One small cell of this glass, which a learned potential quenched from the melt. r²SCAN-D3 in the DFT code relaxed the atoms without spin, in a cell whose volume the potential had set, and HSE06 was run on the result. A gap lies between a cell's highest filled and lowest empty levels at Γ. The gap without tail states leaves about four orbitals per hundred atoms out of each band. The formation energy is from the elements' crystals, with no correction. The quench is many orders of magnitude faster than any real melt's, and the glass has no hydrogen or pores, so a deposited film may be denser or lighter. This composition may crystallise or unmix when it is really melted. In tests r²SCAN-D3 lowered the potential's resting cells by 20 to 75 meV/atom, so the potential's structures are approximate.", "check_against_measurements": "None of these values has been checked against measurements.", "atoms_in_the_cell": {"Ge": 19, "S": 41, "Sb": 18}, "shows_crystalline_order": false, "formation_energy_ev_per_atom": -0.187, "r2scan_gap_ev": 1.211, "r2scan_gap_without_tail_states_ev": 1.739, "hse06_gap_ev": 1.573, "hse06_gap_without_tail_states_ev": 2.144, "relaxation": {"converged": true, "steps": 21, "energy_change_ev": -3.957, "largest_force_left_ev_per_angstrom": 0.043}, "structure_from_the_learned_potential": {"cubic_cell_side_angstrom": 12.879, "positions_angstrom": {"Ge": [[11.948, 0.516, 10.218], [8.439, 1.481, 5.127], [3.762, 10.08, 10.094], [2.651, 7.132, 4.521], [6.809, 12.442, 12.36], [12.185, 0.155, 6.656], [11.383, 4.711, 5.428], [6.763, 11.245, 9.176], [8.041, 7.039, 5.121], [12.813, 3.979, 7.395], [4.718, 0.253, 4.58], [1.033, 9.069, 11.54], [9.176, 6.019, 7.796], [5.438, 0.835, 6.918], [1.048, 10.233, 4.708], [6.794, 9.266, 1.284], [6.656, 2.014, 2.0], [6.051, 11.208, 2.871], [0.182, 11.082, 1.26]], "S": [[5.34, 3.167, 0.295], [1.948, 10.649, 12.829], [8.266, 4.924, 12.382], [5.336, 12.732, 1.162], [12.606, 1.852, 8.309], [8.235, 11.927, 2.843], [5.573, 7.554, 0.348], [7.54, 10.356, 12.318], [12.847, 9.472, 2.755], [8.41, 1.126, 12.462], [12.872, 5.442, 9.102], [2.753, 7.959, 10.654], [11.133, 11.45, 0.194], [2.686, 10.305, 7.741], [12.734, 5.084, 3.654], [9.308, 3.776, 4.948], [12.194, 2.272, 11.71], [5.51, 5.432, 10.142], [10.401, 6.789, 6.044], [2.83, 3.099, 10.544], [12.536, 9.961, 10.017], [7.096, 6.379, 7.125], [5.824, 9.217, 9.283], [9.557, 3.974, 8.597], [5.666, 12.776, 10.43], [1.646, 3.632, 1.124], [0.738, 0.172, 2.164], [6.941, 2.52, 6.774], [8.791, 8.315, 1.861], [8.963, 11.223, 9.548], [3.319, 9.407, 4.101], [6.641, 11.816, 7.022], [9.813, 0.535, 6.88], [9.781, 7.198, 9.576], [2.46, 0.303, 5.426], [3.663, 7.113, 6.774], [12.237, 1.829, 4.893], [4.781, 2.405, 3.603], [12.444, 7.813, 12.64], [0.596, 7.963, 5.462], [7.801, 9.268, 5.215]], "Sb": [[1.769, 2.556, 4.343], [1.679, 1.809, 12.341], [2.921, 1.162, 7.864], [6.471, 5.92, 3.172], [9.295, 0.791, 9.362], [12.096, 3.892, 1.539], [2.608, 3.794, 6.806], [5.419, 4.198, 5.314], [10.813, 5.068, 10.446], [8.652, 4.225, 2.479], [4.607, 9.442, 6.341], [9.502, 9.931, 3.553], [3.787, 4.959, 11.869], [6.991, 3.059, 11.343], [1.538, 8.017, 7.828], [11.417, 1.199, 2.585], [10.759, 9.393, 11.685], [7.085, 6.942, 11.342]]}}, "structure_relaxed_by_dft": {"cubic_cell_side_angstrom": 12.879, "positions_angstrom": {"Ge": [[12.481, 0.295, 9.545], [7.903, 1.741, 5.775], [3.578, 10.284, 10.173], [2.802, 7.025, 4.826], [6.743, 12.295, 12.547], [12.125, 0.464, 6.21], [11.147, 4.354, 5.051], [6.76, 11.165, 9.26], [7.597, 7.54, 5.241], [0.296, 4.17, 6.856], [5.842, 0.709, 4.516], [0.977, 9.007, 11.735], [9.294, 6.446, 7.515], [5.286, 0.898, 6.978], [0.76, 9.948, 5.033], [6.975, 9.167, 1.351], [7.325, 2.084, 1.777], [5.974, 11.088, 3.007], [0.199, 10.881, 1.557]], "S": [[5.484, 2.923, 0.148], [1.932, 10.481, 0.213], [8.597, 4.754, 12.029], [5.126, 12.317, 1.125], [12.376, 2.17, 7.834], [8.155, 11.973, 2.73], [5.999, 7.266, 0.397], [7.699, 10.309, 12.333], [0.079, 9.172, 2.94], [8.268, 1.136, 12.698], [0.509, 5.472, 8.811], [2.657, 8.069, 10.664], [11.044, 11.134, 0.675], [2.696, 10.51, 7.871], [12.292, 5.147, 3.193], [8.434, 3.844, 4.996], [12.331, 1.637, 11.439], [5.554, 5.254, 10.28], [9.838, 6.952, 5.403], [2.871, 3.108, 10.444], [12.372, 10.07, 10.439], [7.124, 6.838, 7.401], [5.641, 9.224, 9.537], [9.748, 4.423, 8.329], [5.848, 12.775, 10.514], [1.992, 3.078, 0.89], [0.712, 0.094, 2.188], [6.925, 2.236, 7.793], [9.029, 8.316, 2.007], [8.993, 11.022, 9.345], [3.125, 9.383, 4.527], [6.21, 11.714, 7.167], [9.636, 0.34, 6.514], [10.427, 7.678, 8.988], [2.361, 0.36, 5.429], [3.356, 7.054, 7.244], [12.074, 2.096, 4.532], [4.962, 2.826, 3.76], [12.489, 7.573, 12.746], [0.306, 7.659, 5.706], [7.807, 9.736, 5.241]], "Sb": [[2.453, 2.595, 4.362], [1.842, 1.393, 12.02], [2.797, 1.035, 7.811], [5.599, 6.622, 3.825], [9.626, 0.504, 9.05], [11.472, 3.899, 1.284], [3.017, 3.799, 6.935], [5.862, 4.406, 5.566], [11.187, 5.551, 10.002], [8.636, 4.515, 1.713], [4.498, 9.314, 6.671], [9.592, 10.187, 3.545], [3.568, 4.476, 12.342], [6.924, 3.121, 11.036], [1.128, 7.995, 8.028], [11.336, 1.148, 2.385], [10.673, 9.178, 12.092], [7.127, 6.881, 11.2]]}}, "run_times": ["a learned potential's quench at 0.5 K/ps in LAMMPS, 4 melts to a run, 4 runs (400 atoms): 5,511 to 5,927 s each on 4 vCPUs (Intel Xeon).", "a learned potential's quench of 6 small cells in LAMMPS (79 atoms): 207 s on 4 vCPUs (Intel Xeon).", "r²SCAN-D3 relaxation, 6 runs (77 to 79 atoms): 144 to 258 s each on 16 vCPUs (AMD EPYC, Intel Xeon).", "r²SCAN-D3 single point, 6 runs (77 to 79 atoms): 7 to 22 s each on 16 vCPUs (AMD EPYC, Intel Xeon).", "HSE06 single point, 6 runs (77 to 79 atoms): 18 to 58 s each on 16 vCPUs (AMD EPYC, Intel Xeon)."]}